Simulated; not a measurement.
{"material": "amorphous As₁₃Ge₁₀Se₅₃.₁Te₂₃.₉", "family": "chalcogenide glasses", "design": {"Ge": 10, "As": 13, "Sb": 0, "Si": 0, "Ga": 0, "chalcogens": {"Se": 69, "Te": 31}}, "nominal_atomic_percent": {"As": 13, "Ge": 10, "Se": 53.13, "Te": 23.87}, "method": "One small cell of this glass, which a learned potential quenched from the melt. r²SCAN-D3 in the DFT code relaxed the atoms without spin, in a cell whose volume the potential had set, and HSE06 was run on the result. A gap lies between a cell's highest filled and lowest empty levels at Γ. The gap without tail states leaves about four orbitals per hundred atoms out of each band. The formation energy is from the elements' crystals, with no correction. The quench is many orders of magnitude faster than any real melt's, and the glass has no hydrogen or pores, so a deposited film may be denser or lighter. This composition may crystallise or unmix when it is really melted. In tests r²SCAN-D3 lowered the potential's resting cells by 20 to 75 meV/atom, so the potential's structures are approximate.", "check_against_measurements": "None of these values has been checked against measurements.", "atoms_in_the_cell": {"As": 10, "Ge": 8, "Se": 42, "Te": 19}, "shows_crystalline_order": false, "formation_energy_ev_per_atom": -0.029, "r2scan_gap_ev": 0.191, "r2scan_gap_without_tail_states_ev": 1.47, "hse06_gap_ev": 0.326, "hse06_gap_without_tail_states_ev": 1.944, "relaxation": {"converged": true, "steps": 34, "energy_change_ev": -2.384, "largest_force_left_ev_per_angstrom": 0.053}, "structure_from_the_learned_potential": {"cubic_cell_side_angstrom": 13.72, "positions_angstrom": {"As": [[2.169, 2.848, 9.572], [6.796, 5.159, 8.305], [2.634, 4.754, 6.953], [11.077, 7.387, 3.543], [9.938, 6.308, 6.765], [12.071, 8.747, 8.61], [5.573, 2.287, 6.417], [10.768, 9.986, 0.663], [4.414, 4.514, 3.737], [13.329, 0.388, 9.054]], "Ge": [[2.044, 11.858, 3.219], [4.327, 6.128, 0.473], [1.804, 7.554, 8.307], [7.116, 12.807, 6.783], [13.129, 0.125, 5.306], [5.376, 11.637, 9.016], [12.965, 13.136, 1.8], [10.325, 9.254, 11.419]], "Se": [[0.483, 5.712, 7.639], [3.392, 12.163, 10.182], [2.364, 5.37, 4.636], [7.423, 1.027, 5.478], [12.117, 12.98, 7.297], [6.574, 2.099, 0.959], [8.664, 3.687, 8.893], [0.251, 10.991, 1.917], [7.11, 5.513, 11.98], [11.703, 13.137, 13.479], [7.196, 13.177, 9.145], [8.86, 11.358, 6.064], [10.267, 10.198, 9.296], [6.179, 9.447, 9.549], [1.604, 12.914, 5.306], [1.596, 5.907, 11.476], [4.151, 2.176, 4.469], [13.312, 2.505, 5.205], [5.643, 7.185, 3.71], [8.444, 12.657, 2.219], [7.89, 7.235, 7.678], [11.041, 8.438, 6.442], [3.929, 6.629, 7.836], [4.92, 11.903, 6.702], [12.81, 5.769, 3.526], [9.507, 4.172, 1.183], [1.468, 8.093, 10.604], [4.235, 1.692, 12.325], [8.829, 10.285, 12.922], [4.751, 5.483, 11.897], [3.391, 4.219, 1.529], [6.662, 4.41, 6.019], [1.364, 8.717, 4.906], [8.138, 2.841, 2.568], [11.503, 13.227, 3.668], [3.03, 8.104, 0.456], [11.635, 6.528, 9.579], [9.304, 6.008, 4.433], [12.346, 9.629, 12.578], [9.946, 6.911, 11.185], [1.437, 9.573, 7.093], [1.718, 1.026, 8.047]], "Te": [[5.098, 9.102, 11.881], [3.479, 9.787, 3.834], [8.0, 3.185, 11.297], [11.191, 2.957, 6.532], [7.668, 13.699, 0.05], [12.148, 2.775, 9.128], [11.836, 1.834, 12.664], [6.286, 11.299, 2.871], [7.496, 9.627, 4.717], [4.734, 2.336, 9.883], [1.031, 1.359, 1.806], [13.496, 5.754, 13.278], [4.503, 11.733, 12.424], [10.3, 7.364, 1.012], [11.835, 3.035, 1.439], [0.789, 7.069, 1.775], [6.649, 6.77, 1.478], [3.352, 13.523, 1.727], [1.678, 1.828, 12.007]]}}, "structure_relaxed_by_dft": {"cubic_cell_side_angstrom": 13.72, "positions_angstrom": {"As": [[1.486, 2.379, 9.611], [6.69, 5.178, 8.17], [3.141, 4.838, 6.537], [11.49, 7.169, 3.718], [10.016, 6.68, 7.025], [11.645, 9.881, 8.473], [5.615, 2.293, 6.196], [10.612, 9.753, 0.996], [4.657, 4.301, 3.337], [12.389, 0.205, 9.03]], "Ge": [[1.726, 11.565, 3.339], [4.828, 6.068, 0.267], [2.215, 7.355, 8.29], [6.938, 12.822, 6.962], [12.879, 0.177, 5.211], [4.816, 11.896, 8.974], [12.928, 13.307, 1.632], [10.101, 9.291, 11.554]], "Se": [[1.003, 5.478, 7.538], [3.076, 12.274, 10.54], [2.534, 5.07, 4.233], [7.637, 1.07, 5.852], [11.393, 13.24, 6.966], [6.991, 1.669, 0.716], [8.6, 3.766, 8.703], [13.636, 11.051, 1.893], [7.826, 5.377, 12.17], [11.99, 13.373, 13.14], [6.817, 13.126, 9.365], [8.451, 11.208, 6.353], [9.587, 10.475, 9.591], [5.33, 9.56, 9.238], [1.157, 12.625, 5.393], [1.946, 5.376, 11.421], [4.582, 1.971, 4.019], [13.681, 2.396, 5.486], [5.548, 7.35, 3.578], [8.117, 12.175, 2.509], [7.763, 7.282, 7.703], [10.823, 8.87, 6.451], [4.151, 7.003, 6.974], [4.588, 12.315, 6.663], [12.887, 5.236, 3.688], [9.579, 4.049, 1.694], [2.688, 7.489, 10.615], [4.5, 1.773, 12.099], [8.572, 9.678, 13.33], [5.576, 5.973, 11.695], [3.779, 4.061, 1.071], [6.512, 4.512, 5.826], [0.632, 8.831, 5.508], [8.225, 2.314, 2.586], [11.355, 13.703, 3.388], [3.291, 7.926, 0.285], [12.44, 7.967, 9.778], [9.483, 6.233, 4.683], [12.049, 9.916, 12.771], [10.488, 7.057, 10.72], [1.249, 9.467, 7.685], [1.027, 0.236, 8.546]], "Te": [[5.752, 9.649, 11.743], [2.69, 9.245, 4.059], [7.996, 3.091, 11.082], [11.536, 3.347, 6.418], [7.934, 13.017, 0.165], [11.9, 2.849, 9.1], [12.343, 2.121, 12.536], [5.816, 11.398, 3.416], [6.921, 9.317, 4.828], [4.163, 2.136, 9.654], [1.169, 1.295, 2.043], [13.644, 6.067, 12.78], [4.911, 12.359, 12.315], [10.888, 7.139, 1.17], [12.114, 3.657, 1.705], [1.212, 6.98, 1.383], [6.982, 6.631, 1.613], [3.14, 13.126, 1.782], [1.49, 1.906, 12.244]]}}, "run_times": ["a learned potential's quench at 0.5 K/ps in LAMMPS, 4 melts to a run, 4 runs (399 to 401 atoms): 5,979 to 6,722 s each on 4 vCPUs (AMD EPYC).", "a learned potential's quench of 6 small cells in LAMMPS (79 atoms): 229 s on 4 vCPUs (AMD EPYC).", "r²SCAN-D3 relaxation, 6 runs (79 to 82 atoms): 330 to 1,426 s each on 16 vCPUs (AMD EPYC, Intel Xeon).", "r²SCAN-D3 single point, 6 runs (79 to 82 atoms): 12 to 28 s each on 16 vCPUs (AMD EPYC, Intel Xeon).", "HSE06 single point, 6 runs (79 to 82 atoms): 35 to 111 s each on 16 vCPUs (AMD EPYC, Intel Xeon)."]}